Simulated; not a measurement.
{"formula": "Sc4MgIr3", "space_group": "R-3m", "property": "plasma frequency and Fermi velocity", "method": {"name": "r²SCAN", "program": "The DFT code and BoltzTraP2 26.3.1", "known_error": "In our tests on 28 metals, its plasma frequencies missed the measured ones by 13% in the median and were mostly too high, most of all in the magnets Fe and FeSn, at 1.7 and 2.6 times the measured."}, "notes": ["BoltzTraP2 interpolated the bands from 144 irreducible k-points. The sums over the Fermi surface are at 300 K, without spin–orbit coupling. The plasma frequency is Drude's, unscreened. All electrons are taken to have one mean free path λ, which isn't calculated. Correlations that make electrons heavier are left out."], "values": {"plasma_frequency_eV": 3.63, "rms_fermi_velocity_1e5_m_per_s": 5.31, "resistivity_times_mean_free_path_1e-16_ohm_m2": 20.4, "lowest_plasma_frequency_eV": 3.41, "highest_plasma_frequency_eV": 3.73, "resistivity_times_mean_free_path_along_best_axis_1e-16_ohm_m2": 19.7, "resistivity_times_mean_free_path_along_worst_axis_1e-16_ohm_m2": 22.0}, "structure": {"cell": {"a": 4.605, "c": 22.812}, "sites": [["Sc", "6c", 0, 0, 0.129], ["Sc", "6c", 0, 0, 0.3799], ["Mg", "3a", 0, 0, 0], ["Ir", "3b", 0, 0, 0.5], ["Ir", "6c", 0, 0, 0.2523]], "relaxed_in": "r²SCAN", "starting_structure": "a guess, made by putting other elements into another crystal's structure, and relaxing or resizing it with learned potentials"}, "ground_state": {"method": "r²SCAN", "program": "dft", "energy_above_hull_meV_per_atom": 0, "magnetic_order": "none"}, "notes_on_the_results": {"notes": ["The plasma frequency is 3.73 eV in the ab plane and 3.41 along c, with a root mean square of 3.63. On their own k-mesh, these sums have 0.31 states per eV and atom at the Fermi level.", "The resistivity times λ is 19.7 × 10⁻¹⁶ Ω m² in the ab plane and 22.0 along c, with a harmonic mean of 20.4."]}, "run_times": {"this_property": ["r²SCAN single point with band energies, 2 runs (8 atoms, 392 k-points): 14 s (bands at 58 k-points) and 19 s (bands at 144 k-points) on 4 vCPUs (AMD EPYC).", "r²SCAN single point with band energies (8 atoms, 392 k-points, bands at 320 k-points): 10 s on 16 vCPUs (AMD EPYC).", "BoltzTraP2, band interpolation and Boltzmann transport, 2 runs (8 atoms, 2 bands): 5 s (58 irreducible k-points) and 5 s (144 irreducible k-points) on 4 vCPUs (AMD EPYC).", "Together these used 5.5 vCPU-minutes."]}}